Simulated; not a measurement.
{"material": "Pnma La₂S₃(101) on P-4m2 InGaAs₂(100) [zincblende (110)]", "family": "junctions of semiconductors and insulators", "design": {"substrate": "InGaAs2", "film": "La2S3", "fit": 1}, "method": "Our DFT code. r²SCAN+rVV10 with PAW at 480 eV and a dipole correction, on two stoichiometric slabs that meet at one interface, in vacuum. A metal's slab is about 12 Å thick, and another's about 18 to 22 Å, or less in the densest crystals. The learned potential PET-MAD, with D3, thins the strained film, relaxes each slab's far face, and searches the placings of a few stored endings. It moves a magnetic metal, and some other magnets, only as a whole, and those thin as a usual metal does. For up to three pairs of endings, DFT then relaxes up to 6 Å on each side of the interface, with the rest of the film rigid, and the same atoms of each slab alone. The values are those of the pair with the highest work of separation less the cost of its two cuts, which is the potential's less what the bare slabs gain in DFT. Band edges are the unstrained bulk crystals' in HSE06, plus spin–orbit shifts from r²SCAN in VASP where an element is as heavy as Cu (in a magnet, only with Se, Br, Te or I). They are lined up by the atoms' potentials in each slab's middle, and followed to the interface along any field there. Where a metal's carriers enter r²SCAN's own bands, they are read just behind the relaxed atoms. The crystals were relaxed once beforehand in VASP's r²SCAN+rVV10, and PET-MAD ranked their faces.", "check_against_measurements": {"summary": "The valence offsets were compared with published measurements on 103 pairs, whatever face was measured, and the conduction offsets on 40, many of them derived from measured gaps. They were 0.91 and 0.93 eV off (root mean square). Half of the valence offsets were within 0.38 eV, but 19 missed by over 1 eV, and the worst by 3.9 eV. Sorted afterwards, those with a face that is said to be made neutral by a partly filled plane, or with a warning of a field, did no better than predicting no change, and those with a gap of over 6 eV were about 1.2 eV off. The work and the dipole are unchecked. About a fifth of the library was added after this comparison: most of its magnets, ordered alloys and semimetals, every crystal of over 24 atoms, and those with Pr, Nd or a noble gas.", "properties": {"valence offset": {"bar": "missed, with a mean error in a change of 0.92 eV, against a bar of 0.35 and 1.76 for predicting no change", "least_change_taken_as_resolved": "0.95 eV"}, "conduction offset": {"bar": "missed, with a mean error in a change of 0.70 eV, against a bar of 0.35 and 1.42 for predicting no change", "least_change_taken_as_resolved": "0.95 eV"}}}, "no_result": "The band edges of bulk La₂S₃ couldn't be calculated, so no DFT was run on the interface. The electrons did not reach self-consistency.", "run_times": ["structure search with the learned potential PET-MAD and D3 (152 atoms): 289 s on 16 vCPUs (AMD EPYC).", "r²SCAN+rVV10 potentials and edges of a bulk crystal in our DFT code, 2 runs (4 to 20 atoms): 6 to 9 s each on 16 vCPUs (AMD EPYC).", "HSE06 band edges of a bulk crystal in our DFT code (4 atoms): 7 s on 16 vCPUs (AMD EPYC).", "HSE06 band edges of a bulk crystal in our DFT code (20 atoms): 6 s on 60 vCPUs (AMD EPYC)."]}